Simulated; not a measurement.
{"material": "P-3m1 Ho₂O₂Se(0001) on Pm-3m KHgF₃(100)", "family": "junctions of semiconductors and insulators", "design": {"substrate": "KHgF3", "film": "Ho2O2Se", "fit": 1}, "method": "One abrupt interface between two stoichiometric slabs in vacuum, at 0 K, with the film strained to the substrate. Indices are on the axes of each space group's standard setting. Each crystal was relaxed beforehand in r²SCAN+rVV10 in VASP. The learned potential PET-MAD ranked its faces and endings, and with D3 chose the arrangement, and but for magnetic metals and some other magnets set the film's thinning and inner displacements and each slab's far face, which DFT holds as they are. r²SCAN+rVV10 in our DFT code (PAW, 480 eV, dipole correction) relaxed up to 6 Å on each side of the interface, and the same atoms of each slab alone, for up to three pairs of endings. The values are those of the pair with the highest work of separation less the cost of its two cuts, which is the potential's less what the bare slabs gain in DFT. Band edges are those of the unstrained bulk crystals in HSE06, plus any spin–orbit shift from r²SCAN in VASP, lined up by the atoms' potentials in each slab's middle, and followed to the interface along any field there.", "check_against_measurements": {"summary": "The valence offsets were compared with published measurements on 103 pairs, whatever face was measured, and the conduction offsets on 40, many of them derived from measured gaps. They were 0.91 and 0.93 eV off (root mean square). Half of the valence offsets were within 0.38 eV, but 19 missed by over 1 eV, and the worst by 3.9 eV. Sorted afterwards, those with a face that is said to be made neutral by a partly filled plane, or with a warning of a field, did no better than predicting no change, and those with a gap of over 6 eV were about 1.2 eV off. The work and the dipole are unchecked. About a fifth of the library was added after this comparison: most of its magnets, ordered alloys and semimetals, every crystal of over 24 atoms, and those with Pr, Nd or a noble gas.", "properties": {"valence offset": {"bar": "missed, with a mean error in a change of 0.92 eV, against a bar of 0.35 and 1.76 for predicting no change", "least_change_taken_as_resolved": "0.95 eV"}, "conduction offset": {"bar": "missed, with a mean error in a change of 0.70 eV, against a bar of 0.35 and 1.42 for predicting no change", "least_change_taken_as_resolved": "0.95 eV"}}}, "known_limit": "Where our DFT code holds a lanthanide's 4f shell in the core, it uses pslibrary's PAW files with an added f projector. That projector was set by agreement with VASP, so a repeat in VASP isn't wholly independent.", "warnings": ["The 4f electrons of Ho are held in the core, as for a trivalent atom, by pslibrary's PAW files with an added f projector that was set by agreement with VASP.", "Nothing tests how far the two crystals would react in time, or whether this interface could be grown. Other faces, endings or oxygen contents can give very different values."], "caution": "Some of these results are doubtful; see the notes after them.", "substrate": {"formula": "KHgF3", "space_group": "Pm-3m", "lattice_lengths_A": [4.51, 4.51, 4.51], "face": "(100)", "cells_in_the_ending": 1, "outer_planes_before_relaxing": "HgF₂, KF at 2.3 Å", "on_the_relaxed_bare_face": "each element's outermost atom lies at a depth of 0.0 Å for F, 0.4 Å for Hg and 2.7 Å for K", "hse06_gap_eV": 2.17, "r2scan_rvv10_gap_without_spin_orbit_coupling_eV": 1.03, "spin_orbit_coupling_included": true, "bare_ionisation_energy_eV": 6.6, "bare_electron_affinity_eV": 4.43}, "film": {"formula": "Ho2O2Se", "space_group": "P-3m1", "lattice_lengths_A": [3.79, 3.79, 6.744], "face": "(0001)", "cells_in_the_ending": 1, "outer_planes_before_relaxing": "O, Ho at 0.6 Å, Se at 2.5 Å", "on_the_relaxed_bare_face": "each element's outermost atom lies at a depth of 0.0 Å for O, 0.6 Å for Ho and 2.6 Å for Se", "note": "The lattice lengths are the unstrained crystal's, and the bare levels the strained film's.", "hse06_gap_eV": 2.96, "r2scan_rvv10_gap_without_spin_orbit_coupling_eV": 2.48, "spin_orbit_coupling_included": true, "bare_ionisation_energy_eV": 4.89, "bare_electron_affinity_eV": 1.93}, "fit": "5 cells of Ho₂O₂Se(0001) on 3 of KHgF₃(100), with [1-100] along [011], in 61.0 Å² and 150 atoms; the film is strained by +1.0% and −2.8% in the plane and +0.8% along its normal", "values": {"valence_offset_eV": 1.86, "conduction_offset_eV": 2.66, "work_of_separation_J_per_m2": 1.56, "shortest_distance_across_A": 2.08, "interface_dipole_eV": 0.16, "alignment": "staggered (type II), with the lower conduction edge in KHgF₃ and the higher valence edge in Ho₂O₂Se"}, "standard_errors": {"valence_offset_eV": 0.2, "conduction_offset_eV": 0.2, "interface_dipole_eV": 0.2}, "definitions": {"valence_offset_eV": "The film's valence edge less the substrate's.", "conduction_offset_eV": "The film's conduction edge less the substrate's.", "work_of_separation_J_per_m2": "The energy to part the interface into two relaxed slabs, with the film still strained.", "shortest_distance_across_A": "The shortest distance between an atom of the substrate and one of the film.", "interface_dipole_eV": "How far joining raises the film's levels against the substrate's, from where a common vacuum level puts them.", "standard_errors": "Rough allowances for tied endings, a field in a slab, charge in r²SCAN's bands or a semimetal's gap on the k-mesh. They aren't statistical, and leave out the method's own error."}, "search": ["the learned potential PET-MAD, with D3's dispersion, relaxed 32 placings of 2 pairs of endings, and has a work of separation of 1.54 J/m² for this one", "KHgF₃ ends, before relaxing and in one cell of its face, in HgF₂, KF at 2.3 Å", "Ho₂O₂Se ends, before relaxing and in one cell of its face, in O, Ho at 0.6 Å, Se at 2.5 Å", "the potential has no spin, and was given Y in place of Ho"], "other_endings": ["in the same DFT with KHgF₃ ending in KF, HgF₂ at 2.3 Å, which ranks 0.75 J/m² behind: valence offset +2.32 eV, conduction offset +3.11 eV, dipole +0.67 eV and work of separation 0.82 J/m², with a bare ionisation energy of 6.55 eV for KHgF₃ and Ho–F nearest across (its joined cell's furthest atom, of F, moved 1.31 Å; less sure, for a field in a slab, charge in r²SCAN's own bands, states deep in a bare slab's gap and a rearranged joined cell)"], "bonding": "shortest distance across 2.08 Å (O–Hg, the film's atom first); contacts within 1.17 times their covalent radii and 0.7 Å of both atoms' shortest: O–Hg 4.9 per nm² at 2.08–2.19 Å, Ho–F 9.8 per nm² at 2.15–2.35 Å", "structure": {"cell_A": [[4.51, 4.51, 0.0], [-9.02, 4.51, 0.0], [0.0, 0.0, 56.0]], "symbols": "K F Hg F F K F Hg F F K F Hg F F K F Hg F F K F Hg F F K F Hg F F K F Hg F F K F Hg F F K F Hg F F K F Hg F F K F Hg F F K F Hg F F K F Hg F F K F Hg F F K F Hg F F O Ho Se Ho O O Ho Se Ho O O Ho Se Ho O O Ho Se Ho O O Ho Se Ho O O Ho Se Ho O O Ho Se Ho O O Ho Se Ho O O Ho Se Ho O O Ho Se Ho O O Ho Se Ho O O Ho Se Ho O O Ho Se Ho O O Ho Se Ho O O Ho Se Ho O", "substrate_atoms": 75, "positions_from_the_learned_potential_A": [[-4.63, 4.2, 7.97], [-2.38, 7.48, 7.61], [-2.45, 6.67, 9.68], [-4.7, 6.42, 9.37], [-2.76, 4.45, 10.21], [-4.79, 4.52, 12.01], [-1.78, 6.75, 11.86], [-2.26, 6.77, 14.08], [-4.51, 6.77, 14.08], [-2.26, 4.51, 14.08], [-4.51, 4.51, 16.34], [-2.26, 6.77, 16.34], [-2.26, 6.77, 18.59], [-4.51, 6.77, 18.59], [-2.26, 4.51, 18.59], [-4.51, 4.51, 20.85], [-2.26, 6.77, 20.85], [-2.26, 6.77, 23.1], [-4.51, 6.77, 23.1], [-2.26, 4.51, 23.1], [-4.42, 4.79, 25.35], [-2.22, 6.37, 25.44], [-2.11, 6.91, 27.59], [-4.64, 6.88, 27.6], [-2.73, 4.55, 27.72], [-4.63, 8.71, 7.97], [2.13, 2.97, 7.61], [2.06, 2.16, 9.68], [-0.19, 1.91, 9.37], [-7.27, 4.45, 10.21], [4.23, 4.52, 12.01], [-6.29, 6.75, 11.86], [2.26, 2.26, 14.08], [-0.0, 2.26, 14.08], [-6.77, 4.51, 14.08], [0.0, 0.0, 16.34], [2.26, 2.26, 16.34], [2.26, 2.26, 18.59], [-0.0, 2.26, 18.59], [-6.77, 4.51, 18.59], [0.0, 0.0, 20.85], [2.26, 2.26, 20.85], [2.26, 2.26, 23.1], [-0.0, 2.26, 23.1], [-6.77, 4.51, 23.1], [-4.32, 8.75, 25.05], [2.58, 2.75, 25.36], [1.79, 2.27, 27.29], [-0.19, 2.08, 26.08], [-6.72, 4.48, 26.69], [-0.12, 4.2, 7.97], [-2.38, 2.97, 7.61], [-2.45, 2.16, 9.68], [-0.19, 6.42, 9.37], [1.76, 4.45, 10.21], [-0.28, 4.52, 12.01], [-1.78, 2.24, 11.86], [-2.26, 2.26, 14.08], [-0.0, 6.77, 14.08], [2.26, 4.51, 14.08], [-0.0, 4.51, 16.34], [-2.26, 2.26, 16.34], [-2.26, 2.26, 18.59], [-0.0, 6.77, 18.59], [2.26, 4.51, 18.59], [-0.0, 4.51, 20.85], [-2.26, 2.26, 20.85], [-2.26, 2.26, 23.1], [-0.0, 6.77, 23.1], [2.26, 4.51, 23.1], [0.02, 4.6, 24.92], [-3.06, 2.4, 25.39], [-2.1, 2.28, 27.28], [0.67, 4.89, 27.59], [3.17, 4.6, 28.82], [-5.3, 7.0, 48.39], [1.63, 3.1, 47.8], [-6.79, 5.5, 45.79], [-5.29, 7.01, 43.78], [1.65, 3.12, 43.19], [-5.3, 6.99, 41.5], [1.63, 3.1, 40.92], [-6.79, 5.5, 38.94], [-5.28, 7.01, 36.96], [1.65, 3.12, 36.39], [-5.3, 6.99, 34.7], [1.63, 3.11, 34.1], [-6.81, 5.62, 32.18], [-5.16, 7.07, 29.75], [1.51, 2.75, 29.33], [1.02, 5.19, 48.39], [-1.08, 5.81, 47.8], [-0.48, 3.7, 45.79], [1.03, 5.2, 43.78], [-1.06, 5.82, 43.19], [1.01, 5.19, 41.5], [-1.07, 5.81, 40.92], [-0.47, 3.7, 38.94], [1.03, 5.21, 36.96], [-1.06, 5.82, 36.39], [1.01, 5.19, 34.7], [-1.07, 5.81, 34.08], [-0.46, 3.73, 31.96], [1.04, 5.08, 29.71], [-1.12, 6.08, 29.41], [0.11, 1.59, 48.39], [-1.98, 2.2, 47.8], [3.13, 4.6, 45.79], [0.12, 1.6, 43.78], [-1.96, 2.22, 43.19], [0.11, 1.58, 41.5], [-1.98, 2.2, 40.92], [3.14, 4.6, 38.94], [0.13, 1.6, 36.96], [-1.96, 2.22, 36.39], [0.11, 1.58, 34.7], [-1.97, 2.2, 34.08], [3.06, 4.54, 32.07], [0.03, 1.37, 30.15], [-2.07, 2.36, 29.41], [-6.2, 3.39, 48.39], [-3.78, 8.51, 47.8], [-3.18, 6.41, 45.79], [-6.19, 3.4, 43.78], [-3.76, 8.53, 43.19], [-6.2, 3.38, 41.5], [-3.78, 8.51, 40.92], [-3.18, 6.41, 38.94], [-6.19, 3.4, 36.96], [-3.76, 8.53, 36.39], [-6.2, 3.38, 34.7], [-3.78, 8.51, 34.08], [-3.21, 6.4, 32.15], [-6.09, 3.53, 30.46], [-3.49, 8.5, 29.64], [-2.59, 4.29, 48.39], [-4.68, 4.9, 47.8], [-4.08, 2.8, 45.79], [-2.58, 4.3, 43.78], [-4.67, 4.92, 43.19], [-2.6, 4.29, 41.5], [-4.68, 4.9, 40.92], [-4.08, 2.8, 38.94], [-2.58, 4.3, 36.96], [-4.67, 4.92, 36.39], [-2.6, 4.29, 34.7], [-4.68, 4.9, 34.1], [-3.97, 2.75, 32.12], [-2.64, 4.45, 29.97], [-4.7, 4.94, 29.65]], "relaxed_positions_A": [[-4.63, 4.2, 7.97], [-2.38, 7.48, 7.61], [-2.45, 6.67, 9.68], [-4.7, 6.42, 9.37], [-2.76, 4.45, 10.21], [-4.79, 4.52, 12.01], [-1.78, 6.75, 11.86], [-2.26, 6.77, 14.08], [-4.51, 6.77, 14.08], [-2.26, 4.51, 14.08], [-4.51, 4.51, 16.34], [-2.26, 6.77, 16.34], [-2.26, 6.77, 18.59], [-4.51, 6.77, 18.59], [-2.26, 4.51, 18.59], [-4.51, 4.51, 20.85], [-2.26, 6.77, 20.85], [-2.26, 6.77, 23.1], [-4.51, 6.77, 23.1], [-2.26, 4.51, 23.1], [-4.4, 4.82, 25.48], [-2.24, 6.4, 25.41], [-2.05, 6.94, 27.59], [-4.65, 6.9, 27.6], [-2.69, 4.57, 27.7], [-4.63, 8.71, 7.97], [2.13, 2.97, 7.61], [2.06, 2.16, 9.68], [-0.19, 1.91, 9.37], [-7.27, 4.45, 10.21], [4.23, 4.52, 12.01], [-6.29, 6.75, 11.86], [2.26, 2.26, 14.08], [0.0, 2.26, 14.08], [-6.77, 4.51, 14.08], [0.0, 0.0, 16.34], [2.26, 2.26, 16.34], [2.26, 2.26, 18.59], [0.0, 2.26, 18.59], [-6.77, 4.51, 18.59], [0.0, 0.0, 20.85], [2.26, 2.26, 20.85], [2.26, 2.26, 23.1], [0.0, 2.26, 23.1], [-6.77, 4.51, 23.1], [-4.32, 8.73, 25.11], [2.62, 2.61, 25.35], [1.82, 2.35, 27.29], [-0.18, 2.12, 26.01], [-6.73, 4.43, 26.66], [-0.12, 4.2, 7.97], [-2.38, 2.97, 7.61], [-2.45, 2.16, 9.68], [-0.19, 6.42, 9.37], [1.76, 4.45, 10.21], [-0.28, 4.52, 12.01], [-1.78, 2.24, 11.86], [-2.26, 2.26, 14.08], [0.0, 6.77, 14.08], [2.26, 4.51, 14.08], [0.0, 4.51, 16.34], [-2.26, 2.26, 16.34], [-2.26, 2.26, 18.59], [0.0, 6.77, 18.59], [2.26, 4.51, 18.59], [0.0, 4.51, 20.85], [-2.26, 2.26, 20.85], [-2.26, 2.26, 23.1], [0.0, 6.77, 23.1], [2.26, 4.51, 23.1], [-0.05, 4.64, 24.98], [-2.99, 2.38, 25.37], [-2.05, 2.27, 27.28], [0.7, 4.9, 27.6], [3.17, 4.6, 28.82], [-5.3, 7.0, 48.26], [1.63, 3.1, 47.67], [-6.79, 5.51, 45.66], [-5.29, 7.01, 43.65], [1.64, 3.12, 43.06], [-5.3, 6.99, 41.37], [1.63, 3.1, 40.79], [-6.79, 5.51, 38.81], [-5.29, 7.01, 36.83], [1.64, 3.12, 36.26], [-5.3, 6.99, 34.56], [1.62, 3.11, 34.01], [-6.81, 5.61, 32.09], [-5.15, 7.07, 29.74], [1.52, 2.75, 29.3], [1.01, 5.2, 48.26], [-1.08, 5.81, 47.67], [-0.48, 3.7, 45.66], [1.02, 5.21, 43.65], [-1.06, 5.83, 43.06], [1.01, 5.19, 41.37], [-1.08, 5.81, 40.79], [-0.48, 3.7, 38.81], [1.03, 5.21, 36.83], [-1.06, 5.83, 36.26], [1.01, 5.19, 34.56], [-1.08, 5.81, 33.98], [-0.46, 3.73, 31.87], [1.06, 5.1, 29.71], [-1.12, 6.09, 29.38], [0.11, 1.59, 48.26], [-1.98, 2.2, 47.67], [3.13, 4.6, 45.66], [0.12, 1.6, 43.65], [-1.96, 2.22, 43.06], [0.11, 1.58, 41.37], [-1.98, 2.2, 40.79], [3.13, 4.61, 38.81], [0.12, 1.6, 36.83], [-1.96, 2.22, 36.26], [0.11, 1.58, 34.56], [-1.97, 2.2, 33.99], [3.06, 4.54, 31.99], [0.04, 1.36, 30.1], [-2.06, 2.37, 29.38], [-6.2, 3.39, 48.26], [-3.79, 8.52, 47.67], [-3.18, 6.41, 45.66], [-6.19, 3.4, 43.65], [-3.77, 8.53, 43.06], [-6.21, 3.39, 41.37], [-3.78, 8.52, 40.79], [-3.18, 6.41, 38.81], [-6.19, 3.4, 36.83], [-3.77, 8.53, 36.26], [-6.21, 3.39, 34.56], [-3.78, 8.51, 33.99], [-3.21, 6.4, 32.06], [-6.09, 3.54, 30.4], [-3.48, 8.5, 29.58], [-2.6, 4.29, 48.26], [-4.69, 4.91, 47.67], [-4.09, 2.8, 45.66], [-2.59, 4.3, 43.65], [-4.67, 4.92, 43.06], [-2.6, 4.29, 41.37], [-4.69, 4.91, 40.79], [-4.08, 2.8, 38.81], [-2.58, 4.31, 36.83], [-4.67, 4.92, 36.26], [-2.6, 4.29, 34.56], [-4.69, 4.91, 34.0], [-3.97, 2.74, 32.03], [-2.64, 4.45, 29.93], [-4.7, 4.94, 29.59]], "largest_force_eV_per_A": 0.034}, "notes_on_the_results": {"warnings": ["The slab of KHgF₃ carries a field, by which its levels are put 0.13 eV lower at the interface than in its middle. The values are less sure for that.", "In r²SCAN's narrower gaps the two crystals' bands overlap, so charge that passes between them may make the offsets too small.", "The joined cell has rearranged, moving an atom of F in KHgF₃ by 2.0 Å, and another search could end elsewhere.", "The crystals have begun to react or mix, and the values include that. These atoms have lost at least half of their shortest bonds to their own crystal, and are bonded to the other: 1 F of KHgF₃ (from Hg to Ho).", "In the joined cell, through much of the slab of KHgF₃, some distances between neighbours have changed by about 0.6 Å beyond any strain, so it may no longer have the structure that is named."]}, "run_times": ["structure search with the learned potential PET-MAD and D3 (150 atoms): 366 s on 16 vCPUs (AMD EPYC).", "r²SCAN+rVV10 potentials and edges of a bulk crystal in our DFT code, 2 runs (5 atoms): 4 to 5 s each on 16 vCPUs (AMD EPYC).", "HSE06 band edges of a bulk crystal in our DFT code (5 atoms): 11 s on 16 vCPUs (Intel Xeon).", "HSE06 band edges of a bulk crystal in our DFT code (5 atoms): 34 s on 16 vCPUs (AMD EPYC).", "r²SCAN+rVV10 relaxation of a slab in our DFT code, 5 runs (75 to 150 atoms): 69 to 517 s each on 16 vCPUs (AMD EPYC, Intel Xeon).", "r²SCAN+rVV10 single point of a slab in our DFT code, 5 runs (75 to 150 atoms): 39 to 343 s each on 16 vCPUs (AMD EPYC, Intel Xeon)."]}